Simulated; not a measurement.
{"formula": "Cs2LiCmAt6", "space_group": "Fm-3m", "property": "Bader charges", "method": {"name": "r²SCAN+rVV10, with Bader's analysis of the density", "program": "our DFT code", "known_error": "In our tests on over 100 crystals, our DFT code's and VASP's mean charges of an element differed by 0.01 e in the median, and by about 0.3 e at most, in perchlorates, where our DFT code's match a calculation with all the electrons."}, "notes": ["A Bader charge is not an oxidation state: in a salt it's usually smaller, and in an alloy it also counts how the atoms share the space.", "Our own script averages the atoms' charges, and gives any maximum of the density on a bond between two like atoms of a non-metal or metalloid to those atoms.", "The values leave out spin–orbit coupling.", "The remaining notes are on the crystal's structure and ground state.", "Nearly all the compounds of At and Cm from which the hull is built are copies of like elements' compounds, so a missing competing phase is likelier than usual.", "Spin–orbit coupling, left out unless a result names it, is strong in At. In our r²SCAN tests it raised four astatides' formation energies by 0.2 eV per At atom, lowered KAtF₄'s by as much, and narrowed the astatides' gaps by up to 0.9 eV.", "The gap in r²SCAN+rVV10 is typically 20 to 30% too narrow, by our tests.", "With spin–orbit coupling a gap in r²SCAN+rVV10 is usually too narrow, so it needn't be nearer the real one than the gap without.", "r²SCAN+rVV10 can choose the wrong magnetic order, or give one to a crystal that really has none."], "caution": "The crystal's structure or ground state is in some doubt; see the notes after the results.", "structure": {"cell": {"a": 12.274}, "sites": [["Cs", "8c", 0.25, 0.25, 0.25], ["Li", "4a", 0, 0, 0], ["Cm", "4b", 0.5, 0.5, 0.5], ["At", "24e", 0.2448, 0, 0]], "relaxed_in": "r²SCAN+rVV10", "starting_structure": "a guess, made by putting other elements into another crystal's structure, with its cell estimated from like compounds, by learned potentials and a fit to DFT's volumes"}, "values": {"mean_charges_e": {"Cs": 0.84, "Li": 0.9, "Cm": 1.68, "At": -0.71}, "mean_basin_volumes_Å3": {"Cs": 44.4, "Li": 4.2, "Cm": 22.0, "At": 57.8}}, "ground_state": {"method": "r²SCAN+rVV10", "program": "our DFT code", "energy_above_hull_meV_per_atom": 13, "magnetic_order": "antiferromagnetic", "kind_of_order_is_decided_in_this_method": false}, "notes_on_the_results": {"notes": ["The remaining notes are on the crystal's structure and ground state.", "The magnetic order is undecided, since the lowest states are too close to rank with confidence. The spins lie 8.7 Å or more apart and hardly couple, so they would be paramagnetic at all but the lowest temperatures.", "The ground state's band edges weren't searched for again with spin–orbit coupling, so its gap with that may be too wide."]}, "run_times": {"this_property": ["Our DFT code, r²SCAN+rVV10 single point with Bader charges (20 atoms, 54 k-points, spin-polarised): 1.9 min on 16 vCPUs (Intel Xeon)."]}}